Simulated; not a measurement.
{"formula": "Ba4GeSi", "space_group": "R-3m", "property": "band gap", "method": {"name": "HSE06, without phonons or spin–orbit coupling, but for the values that name the coupling", "program": "dft", "known_error": "In our tests on 27 semiconductors to which it gave under 1 eV, HSE06 missed the measured gap by 0.2 eV on average."}, "notes": ["The change that spin–orbit coupling makes to the gap is from HSE06 made self-consistent with it.", "Coordinates of k are in the reciprocal axes of the conventional cell."], "structure": {"cell": {"a": 5.66, "c": 27.731}, "sites": [["Ba", "6c", 0, 0, 0.1253], ["Ba", "6c", 0, 0, 0.3753], ["Ge", "3a", 0, 0, 0], ["Si", "3b", 0, 0, 0.5]], "relaxed_in": "r²SCAN", "starting_structure": "a guess, made by putting other elements into another crystal's structure, and relaxing or resizing it with learned potentials"}, "values": {"band_gap_eV": 0.37, "gap_type": "direct", "valence_top_at": "zone-boundary point k = (0, 0.5, 1)", "conduction_bottom_at": "zone-boundary point k = (0, 0.5, 1)", "least_direct_gap_eV": 0.37, "band_gap_with_spin_orbit_eV": 0.33, "least_direct_gap_with_spin_orbit_eV": 0.33}, "ground_state": {"method": "r²SCAN", "program": "dft", "energy_above_hull_meV_per_atom": 34, "band_gap_eV": 0.18, "magnetic_order": "none"}, "run_times": {"this_property": ["HSE06 single point with band energies, 3 runs (6 atoms, 64 k-points): from 11 s (bands at 6 k-points) to 43 s (bands at 3 k-points) on 16 vCPUs (Intel Xeon), summing to 70 s.", "r²SCAN+SOC single point with band energies (6 atoms, 49 k-points, with a search for the band edges over many further k-points): 24 s on 16 vCPUs (Intel Xeon).", "HSE06+SOC single point (6 atoms, 64 k-points): 52 s on 16 vCPUs (Intel Xeon).", "HSE06+SOC single point with band energies, 2 runs (6 atoms, 64 k-points, bands at 6 k-points): 6.0 to 14 min each on 16 vCPUs (Intel Xeon).", "Together these used 5.9 vCPU-hours."]}}